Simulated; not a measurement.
{"property": "cleavage", "host": "SrF2", "host_structure": "fluorite-type", "plane": "(1 1 1)", "series": ["The cleavage of fluorite-type SrF2", "The cleavage of fluorite-type crystals on (1 1 1)"], "definition": "The work of separation is the energy to part the crystal at a cut, per unit area, and so is the sum of the two new faces' energies. The rigid one moves the two sides apart with no atom relaxed, and the traction is its slope with the opening. The cut is the one with the lowest relaxed work that was found in the plane's own cell, and the lowest work also counts any wider cell that was searched. Griffith's toughness is the stress intensity at which a sharp mode-I crack on this plane releases the lowest work, by anisotropic elasticity in plane strain. It is given as a range over the directions of the crack's front. It leaves out lattice trapping and plastic flow, so a ductile metal's real toughness is far higher. The z axis is the plane's normal, so a slab's upper face is (1 1 1).", "method": "r²SCAN in VASP 6.6.1 (a patched build), on 15 atoms that are 16.7 Å thick, in a cell of 4.09 × 4.09 Å at 60°, with about 12.5 Å of vacuum once they're apart. The learned potential PET-MAD ranked 5 cuts of the plane's own cell, and searched the lowest for other forms, in 40 relaxations from shakes and bursts of heat. It searched 1 doubled cell and the 2×2 one likewise, for reconstructions and stepped cuts, in 2040 more. r²SCAN then relaxed the starts that are listed, and every value and structure here is DFT's. No atom was added or removed, and a reconstruction of a longer period would be missed. Proposed forms in which a layer peels off were left out, since in a metastable crystal they begin another phase. So were clean faces on which the search's heat or hard shakes had put an atom on another element's site, or sunk one metal below another, which takes diffusion. The slab's middle, with 3 of its atoms, was held as in the crystal. The rest was relaxed on 12 k-points, and the energy is on 36 k-points, with Gaussian smearing of 0.07 eV and, where its faces differ, a dipole correction. A relaxation had that only if the slab has a gap and its two vacuum levels differ by over 1 eV. The closed cell has the same points in the plane, and its cut was opened by lengthening its third vector. All values are from plane waves to 600 eV and the PAW datasets Sr_sv_GW and F_GW_new. Stresses were corrected for the basis's Pulay stress. Moments, parallel on each face, were tried on the atoms that lose bonds, in the rigid cut and in any low slab with a gap under 0.6 eV. A magnetic state is given if it's over 4 meV lower, so where moments are just setting in, a traction can be too high by a few per cent of the peak. PBEsol and r²SCAN+rVV10 repeated the key energies, and the traction at r²SCAN's peak, as single points on its structures, strained to their own lattices, but for r²SCAN+rVV10, which is on r²SCAN's. HSE06 repeated the relaxed work on the unstrained structures and 16 k-points, with r²SCAN's change to the finer mesh added. The other functionals had the starting moments of r²SCAN's magnetic states, and tried no others. Bader's charges are from critic2. Neighbours are listed out to 3.06 Å, or to 1.22 times the nearest one's distance if that is more, and gaps are those on the k-mesh. There is no spin–orbit coupling, zero-point motion or temperature.", "known_errors": "On the cases calculated so far, the main method missed its check against published measurements, most of them taken from abstracts or at second hand: Griffith's toughness was off by 31% (0.18 MPa√m) at the median of 37 measured planes of brittle crystals, and too low in 25, and the order was right in 92% of the pairs whose measurements differ by over 30%. The plane of lowest toughness was one that is seen to cleave most readily in 36 of 47 crystals. In a sample of planes, a finer k-mesh or a thicker slab moved the work by under 1%, but by 3% where a face reconstructs deeply. Single points in a second code, our DFT code, on the same structures gave most works within 2%, and all within about 4%. With dispersion a slab still attracts its images: twice the vacuum raised such functionals' works by up to 0.013 J/m², which is 3% of a layered crystal's. A harder search of the wider cells was then added wherever a wider form competes, except in metallic elements, but such a plane may have a still lower one. The traction is that of the cut of the lowest rigid work, and on the learned potential another cut's peak is over 10% lower in 4% of planes.", "rigid_work_of_separation_J_per_m2": {"r2SCAN": 0.888, "PBEsol": 0.772, "r2SCAN+rVV10": 1.086}, "relaxed_work_of_separation_J_per_m2": {"r2SCAN": 0.881, "PBEsol": 0.766, "r2SCAN+rVV10": 1.075, "HSE06": 0.723}, "agreement_on_the_lowest_work": "The methods span 0.352 J/m², or 41% of their mean size.", "peak_traction_GPa": {"r2SCAN": 7.82, "PBEsol": 7.07, "r2SCAN+rVV10": 8.7}, "agreement_on_the_traction": "The methods span 1.63 GPa, or 21% of their mean size.", "opening_at_the_peak_r2SCAN_ang": 0.41, "Griffith_toughness_r2SCAN_MPa_sqrt_m": [0.296, 0.296], "stiffness_along_the_normal_r2SCAN_GPa": 118, "cut": {"bonds_broken_in_the_cell": "2 Sr–F of 2.51 Å, 3 F–F of 2.89 Å", "outermost_atoms": "1 F on both faces", "gap_between_its_atomic_planes_ang": 1.67, "bonds_broken_per_nm2": 34.5, "rigid_work_per_broken_bond_r2SCAN_eV": 0.16}, "perfect_crystal_r2SCAN": {"space_group": "Fm-3m (225)", "conventional_cell_to_which_the_indices_refer": {"a_ang": 5.789}, "gap_eV": 7.6, "atoms": [{"element": "F", "neighbours_ang": "4 Sr at 2.507, 6 F at 2.894", "bader_charge_e": -0.86}, {"element": "Sr", "neighbours_ang": "8 F at 2.507", "bader_charge_e": 1.72}]}, "rigid_opening_r2SCAN": {"columns": ["opening_ang", "energy_J_per_m2", "traction_GPa", "gap_eV"], "rows": ["0 | 0.0 | 0.0 | 7.6", "0.15 | 0.047 | 5.55 | 7.54", "0.3 | 0.148 | 7.46 | 7.47", "0.41 | 0.232 | 7.82 | 7.41", "0.45 | 0.263 | 7.73 | 7.39", "0.6 | 0.374 | 7.05 | 7.3", "0.8 | 0.503 | 5.81 | 7.19", "1.05 | 0.626 | 4.1 | 7.08", "1.4 | 0.74 | 2.43 | 6.98", "1.9 | 0.824 | 1.11 | 6.9", "2.6 | 0.868 | 0.35 | 6.91", "3.6 | 0.883 | 0.01 | 7.02", "apart | 0.888 | – | 7.26"]}, "starts_on_the_coarser_mesh_r2SCAN": [{"start": "the rigid cut", "work_J_per_m2": 0.88, "ended": "as the one given"}, {"start": "a shake of the best", "work_J_per_m2": 0.88}], "relaxed_slab_r2SCAN": {"slab_gap_eV": 7.26, "ionisation_energy_of_the_highest_filled_level_which_may_be_a_surface_state_eV": 8.1, "outermost_atoms_of_either_face": [{"element": "F", "depth_ang": 0.0, "moved_outwards_ang": -0.05, "moved_sideways_ang": 0.0, "neighbours_ang": "3 Sr at 2.496, 3 F at 2.878", "bader_charge_e": -0.87}, {"element": "Sr", "depth_ang": 0.8, "moved_outwards_ang": -0.01, "moved_sideways_ang": 0.0, "neighbours_ang": "1 F at 2.479, 3 F at 2.496, 3 F at 2.508", "bader_charge_e": 1.72}, {"element": "F", "depth_ang": 1.64, "moved_outwards_ang": -0.02, "moved_sideways_ang": 0.0, "neighbours_ang": "1 Sr at 2.486, 3 Sr at 2.508, 6 F at 2.877", "bader_charge_e": -0.86}], "structure": {"cell_ang": [[4.093, 0.0, 0.0], [2.047, 3.545, 0.0], [0.0, 0.0, 27.5]], "atoms_ang": ["F 0.000 0.000 6.297", "Sr 2.047 1.182 7.100", "F -2.047 -1.182 7.940", "F 2.047 1.182 9.579", "Sr 4.093 2.363 10.426", "F 0.000 0.000 11.262", "F 4.093 2.363 12.934", "Sr 6.140 3.545 13.770", "F 2.047 1.182 14.605", "F 6.140 3.545 16.277", "Sr 8.186 4.726 17.114", "F 4.093 2.363 17.960", "F 8.186 4.726 19.599", "Sr 10.233 5.908 20.440", "F 6.140 3.545 21.242"]}}, "run_times": ["r²SCAN relaxation of the crystal, in VASP (3 atoms): 103 s on 16 vCPUs (AMD EPYC).", "a search of cuts and their faces on the learned potential PET-MAD (15 atoms): 91 s on 16 vCPUs (AMD EPYC).", "r²SCAN relaxation of a slab, in VASP (15 atoms): 202 s on 16 vCPUs (Intel Xeon).", "r²SCAN relaxation of a slab, from a shake, in VASP (15 atoms): 490 s on 16 vCPUs (AMD EPYC).", "r²SCAN single point of the closed cell, in VASP, 2 runs (15 atoms): 48 to 98 s each on 16 vCPUs (AMD EPYC).", "r²SCAN single point of a slab, in VASP, 3 runs (15 atoms): 68 to 279 s each on 16 vCPUs (AMD EPYC).", "r²SCAN single point of a partly opened cut, in VASP, 11 runs (15 atoms): 71 to 127 s each on 16 vCPUs (AMD EPYC, Intel Xeon).", "PBEsol relaxation of the crystal, in VASP (3 atoms): 14 s on 16 vCPUs (AMD EPYC).", "PBEsol single point of the closed cell, in VASP (15 atoms): 44 s on 16 vCPUs (AMD EPYC).", "PBEsol single point of a slab, in VASP, 2 runs (15 atoms): 51 to 68 s each on 16 vCPUs (AMD EPYC, Intel Xeon).", "PBEsol single point of a partly opened cut, in VASP (15 atoms): 82 s on 16 vCPUs (Intel Xeon).", "r²SCAN+rVV10 single point of the closed cell, in VASP (15 atoms): 83 s on 16 vCPUs (AMD EPYC).", "r²SCAN+rVV10 single point of a slab, in VASP, 2 runs (15 atoms): 134 to 138 s each on 16 vCPUs (AMD EPYC).", "r²SCAN+rVV10 single point of a partly opened cut, in VASP (15 atoms): 167 s on 16 vCPUs (AMD EPYC).", "HSE06 single point of the closed cell, in VASP (15 atoms): 482 s on 32 vCPUs (AMD EPYC).", "HSE06 single point of a slab, in VASP (15 atoms): 510 s on 32 vCPUs (Intel Xeon).", "a search of faces in a wider cell on the learned potential PET-MAD, 4 runs (30 to 60 atoms): 510 to 4,406 s each on 16 vCPUs (AMD EPYC, Intel Xeon).", "r²SCAN phonons and stiffness of the unstrained crystal, in VASP (24 atoms): 442 s on 32 vCPUs (AMD EPYC)."]}